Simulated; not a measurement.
{"series": "Adsorption of N2O on H-ended (100) faces", "what_changes": "the semiconductor", "about": "These values are gathered from the members' own records, and the series may have further members that aren't given here. A pair of members is compared in the methods that have both. The methods disagree on it if two put it in opposite orders, each by more than any stated margin, and it's otherwise too close to tell if one is within that margin. Signs are counted likewise. A percentage is null where the mean size is within the margin. Agreement between methods doesn't show that they're right.", "quantities": [{"quantity": "adsorption energy, in eV", "methods_and_checks": ["Plane-wave PAW DFT, with one adsorbate in a periodic slab's cell. A learned potential proposed the poses, r²SCAN+rVV10 relaxed the best, and the other functionals took its lowest structure, which they relaxed again on metals and left as it was elsewhere, so another form may be lower in them. Each value is for the lowest structure found in which the adsorbate stays whole, counted from the clean slab and the free adsorbate, and is negative for binding. A member that reacted in every start, or in effect in its lowest structure, is missing. Reactions weren't searched for and no barrier was calculated, so a member with no remark on a lower product may be only metastable too. Members can also differ in their cell, as each one's coverage shows, and unlike surfaces in their slab's thickness and in how fully they're ended."], "members": [{"member": "Si(100)-(2×1), with one H on each dimer atom", "note": "0.8 per nm²; no bond to the surface; the search also met a lower product of a reaction, at -4.52 eV in r²SCAN+rVV10; its class is unchecked against measurements", "r²SCAN+rVV10": -0.18, "rev-vdW-DF2": -0.15, "RPBE-D3": -0.14, "HSE06-D3": -0.18, "ωB97M-V": -0.22}, {"member": "Si₀.₅Ge₀.₅(100)-(2×1), with one H on each dimer atom", "note": "0.8 per nm²; no bond to the surface; the search also met a lower product of a reaction, at -4.11 eV in r²SCAN+rVV10; its class is unchecked against measurements", "r²SCAN+rVV10": -0.19, "rev-vdW-DF2": -0.16, "RPBE-D3": -0.16, "HSE06-D3": -0.2, "ωB97M-V": -0.22}, {"member": "Ge(100)-(2×1), with one H on each dimer atom", "note": "0.8 per nm²; no bond to the surface; its class is unchecked against measurements", "r²SCAN+rVV10": -0.19, "rev-vdW-DF2": -0.15, "RPBE-D3": -0.16, "HSE06-D3": -0.2, "ωB97M-V": -0.23}], "agreement": {"margin": 0.05, "all methods": {"on_each_member's_sign": {"agree": 3, "disagree": 0}, "on_each_pair's_order": {"agree": 0, "disagree": 0, "too_close_to_tell": 3}}, "rev-vdW-DF2 against r²SCAN+rVV10": {"on_each_member's_sign": {"agree": 3, "disagree": 0}, "on_each_pair's_order": {"agree": 0, "disagree": 0, "too_close_to_tell": 3}, "mean_difference": 0.0333, "mean_absolute_difference_as_percent_of_the_mean_size": 17.9, "mean_absolute_difference_in_changes_between_members_as_percent_of_their_mean_size": null}, "RPBE-D3 against r²SCAN+rVV10": {"on_each_member's_sign": {"agree": 3, "disagree": 0}, "on_each_pair's_order": {"agree": 0, "disagree": 0, "too_close_to_tell": 3}, "mean_difference": 0.0333, "mean_absolute_difference_as_percent_of_the_mean_size": 17.9, "mean_absolute_difference_in_changes_between_members_as_percent_of_their_mean_size": null}, "HSE06-D3 against r²SCAN+rVV10": {"on_each_member's_sign": {"agree": 3, "disagree": 0}, "on_each_pair's_order": {"agree": 0, "disagree": 0, "too_close_to_tell": 3}, "mean_difference": -0.00667, "mean_absolute_difference_as_percent_of_the_mean_size": 3.6, "mean_absolute_difference_in_changes_between_members_as_percent_of_their_mean_size": null}, "ωB97M-V against r²SCAN+rVV10": {"on_each_member's_sign": {"agree": 3, "disagree": 0}, "on_each_pair's_order": {"agree": 0, "disagree": 0, "too_close_to_tell": 3}, "mean_difference": -0.0367, "mean_absolute_difference_as_percent_of_the_mean_size": 19.6, "mean_absolute_difference_in_changes_between_members_as_percent_of_their_mean_size": null}}}]}